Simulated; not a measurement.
{"formula": "MnSb2Te4", "space_group": "C2/m", "property": "altermagnetism and spin splitting", "method": {"name": "r²SCAN+rVV10", "program": "dft", "known_error": "Its classing of a given order agreed with a second analysis for all 137 antiferromagnets in our tests, so it is as sure as the calculated order and structure."}, "notes": ["The values leave out spin–orbit coupling.", "The remaining notes are on the crystal's structure and ground state.", "Without a U, the gap in r²SCAN+rVV10 of a compound with moments on an open d shell can be several times too narrow.", "r²SCAN+rVV10 can choose the wrong magnetic order, or give one to a crystal that really has none."], "caution": "The crystal's structure or ground state is in some doubt; see the notes after the results.", "structure": {"cell": {"a": 14.109, "b": 4.247, "c": 16.138, "beta": 115.37}, "sites": [["Mn", "2a", 0, 0, 0], ["Mn", "2d", 0, 0.5, 0.5], ["Sb", "4i", 0.1507, 0, 0.3789], ["Sb", "4i", 0.2229, 0, 0.8666], ["Te", "4i", 0.1571, 0, 0.5601], ["Te", "4i", 0.1601, 0, 0.1777], ["Te", "4i", 0.3866, 0, 0.0476], ["Te", "4i", 0.4906, 0, 0.3187]], "relaxed_in": "r²SCAN+rVV10", "starting_structure": "a guess, made by putting other elements into another crystal's structure, and relaxing or resizing it with learned potentials"}, "values": {"is_altermagnet": false, "largest_spin_moment_within_a_sphere_μB": 4.39}, "ground_state": {"method": "r²SCAN+rVV10", "program": "dft", "energy_above_hull_meV_per_atom": 15, "magnetic_order": "antiferromagnetic"}, "notes_on_the_results": {"notes": ["In the calculated order, spins are parallel out to 4.25 Å, and opposed in all of the Mn1–Mn1 pairs at 7.37 Å and in all of the Mn2–Mn2 pairs at 7.37 Å. An element's sites are numbered as they come in the structure. The real crystal's pattern can be another.", "It isn't an altermagnet, since a translation takes one spin's atoms to the other's, which makes the two spins' bands the same at every k-point. None of the orders that were searched is one.", "The remaining notes are on the crystal's structure and ground state.", "Another structure of this formula, one built by analogy in space group R-3m, lies 7 meV per atom below the crystal."]}}